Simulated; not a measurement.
{"title": "Diffusion of Mo through ZrSi₂, as an interstitial", "series": ["Guests in ZrSi₂, between the sites", "Mo in silicides, between the sites"], "method": "Plane-wave PAW DFT in our DFT code, in a neutral periodic cell of the ideal crystal, of fixed size, at 0 K, with no zero-point energy or spin–orbit coupling. The learned potential PET-MAD-S 1.6 proposed starting structures, and gives none of the values. r²SCAN relaxed them with quicker settings: a 2×2×2 k-mesh, a smearing of 0.2 eV, coarser grids, larger cores for a host's late metals, and plane waves that fade out around 390 eV. r²SCAN's energies are single points at those structures, on a 5×5×5 mesh (interpolated from a coarser one) with that cutoff at 450 eV and a search for lower electronic and magnetic states, and are extrapolated from a smearing of 0.1 eV to none. PBEsol, RPBE and optB86b-vdW gave single points on the coarse mesh, with spin only where r²SCAN has moments and with those structures stretched to each one's own lattice, and take r²SCAN's correction for the mesh.", "search": "The potential found 26 forms and tried 115 paths between them. r²SCAN then made 33 relaxations, screened the saddles that could matter by single points, and made 23 climbing-image elastic bands, from bent starts. No saddle's vibrations were calculated. The search lets the guest push out a host atom that stays near, but adds no other defect to the ideal crystal. This is diffusion through the perfect lattice, while in a real film grain boundaries are often much faster.", "definitions": "The migration barrier is the highest saddle of the lowest path found on which the guest can travel without end, over the defect's lowest form. The highest saddle over the guest's own element is the solution energy plus the barrier. The guest comes from body-centred cubic Mo. A relaxation volume is by how much the defect would swell the crystal at a fixed shape (which the bulk modulus also assumes), and directions are on the conventional cell's three axes.", "known_errors": "Interstitials' barriers in compounds haven't been checked against measurements. In tests, a final mesh 1.6 times as dense moved 9 barriers by 0.01 eV on average (0.4% of their size, and 0.03 eV at most), and 21 vacancies' formation energies by 0.03 eV on average (1.4% of their size, and 0.13 eV at most). Cells of twice the size moved 14 barriers by 0.09 eV on average (3.0% of their size, and 0.39 eV at most), and 12 vacancies' formation energies by 0.07 eV on average (2.3% of their size, and 0.29 eV at most). VASP in our DFT code's place moved 7 barriers by 0.01 eV on average (0.3% of their size, and 0.02 eV at most), and 4 vacancies' formation energies by 0.01 eV on average (0.3% of their size, and 0.02 eV at most). The search can miss a lower path or form. Of 53 routes that a test searched again, twice as hard and with other potentials, 4 ended with a saddle or a resting form over 0.1 eV lower, and 2 with one that much higher, by up to 23% of the barrier. ", "host": {"name": "ZrSi₂", "structure": "ZrSi₂ type (C49)", "space_group": "Cmcm (63)", "r²SCAN lattice constants, Å": [3.688, 14.868, 3.666], "r²SCAN bulk modulus, GPa": 133, "supercell": "120 sites, at least 13.93 Å from their images", "formation energy, eV per atom": {"r²SCAN": -0.66, "PBEsol": -0.76, "RPBE": -0.63, "optB86b-vdW": -0.67}, "r²SCAN mean Bader charges, e": {"Zr": 1.44, "Si": -0.72}, "r²SCAN chemical potentials, in eV from the pure elements'": {"Zr-rich (where Si vacancies cost nothing)": {"Zr": -0.4, "Si": -0.79}, "Si-rich": {"Zr": -1.99, "Si": 0.0}}}, "values": {"migration barrier, eV": {"r²SCAN": 3.24, "PBEsol": 2.99, "RPBE": 3.03, "optB86b-vdW": 3.09}, "solution energy, eV": {"r²SCAN": 1.31, "PBEsol": 1.59, "RPBE": 1.34, "optB86b-vdW": 1.51}, "highest saddle over the guest's own element, eV": {"r²SCAN": 4.54, "PBEsol": 4.57, "RPBE": 4.37, "optB86b-vdW": 4.6}, "directions": "That barrier is for travel within the (0 1 0) plane or any equivalent.", "migration barrier in all three dimensions (an upper bound), eV": {"r²SCAN": 5.68, "PBEsol": 5.49, "RPBE": 5.28, "optB86b-vdW": 5.3}, "agreement": "r²SCAN, PBEsol, RPBE and optB86b-vdW put the migration barrier from 2.99 to 3.24 eV, a spread of 8% of r²SCAN's value."}, "rates": {"about": "Each is log₁₀ of a rate in s⁻¹, as ν exp(−E/kT) with that functional's energy. ν is 5.8 THz, the frequency in a sine-shaped well of the limiting hop's r²SCAN height, length and mass. That leaves out the entropy and the number of equivalent hops, which can add two or more decades, and an error of 0.1 eV is 0.75 decades at 400 °C.", "one interstitial's passages over the highest saddle": {"100 °C": {"r²SCAN": -30.9, "PBEsol": -27.6, "RPBE": -28.1, "optB86b-vdW": -29.0}, "400 °C": {"r²SCAN": -11.5, "PBEsol": -9.6, "RPBE": -9.9, "optB86b-vdW": -10.4}, "800 °C": {"r²SCAN": -2.4, "PBEsol": -1.3, "RPBE": -1.5, "optB86b-vdW": -1.7}}}, "the lowest form, in r²SCAN": {"form": "The guest lies off the sites, 2.0 Å from the nearest.", "guest's nearest atoms' distances, Å": {"Si": [2.34, 2.34, 2.34, 2.34, 2.36], "Zr": [2.91, 2.97, 2.97, 2.97, 2.97]}, "guest's Bader charge, e": -0.59, "guest's Bader volume, Å³": 16.3, "guest's moment, μB": 0.0, "relaxation volume, Å³": 23.8, "atoms around the guest (x y z from it, Å)": "Si 2.17 0.87 0.00; Si -2.17 0.87 0.00; Si 0.00 0.86 -2.17; Si 0.00 0.86 2.17; Si 0.00 -2.36 0.00; Zr 0.00 2.91 0.00; Zr 1.87 -1.34 -1.88; Zr -1.87 -1.34 -1.88; Zr -1.87 -1.34 1.88; Zr 1.87 -1.34 1.88"}, "the highest saddle, in r²SCAN": {"on a hop in which": "an atom of Si moves 2.09 Å and the guest moves 1.88 Å", "guest's nearest atoms' distances, Å": {"Si": [2.38, 2.42, 2.49, 2.63, 2.95, 3.0], "Zr": [2.74, 2.77, 2.98]}, "guest's Bader charge, e": -0.16, "guest's Bader volume, Å³": 17.3, "guest's moment, μB": 0.0, "relaxation volume, Å³": 19.5, "atoms around the guest (x y z from it, Å)": "Si -0.69 1.39 1.80; Si 1.18 0.58 -2.03; Si 1.49 0.56 1.91; Si 1.01 -2.43 0.01; Zr -0.74 -1.67 2.04; Zr -0.72 -1.75 -2.01; Si -2.35 0.44 -1.72; Zr 1.18 2.74 0.02; Si 2.95 0.51 -0.04; Si -2.77 0.37 1.84; Si -2.46 -2.35 0.01"}, "path": {"about": "Energies here are r²SCAN's with the quicker settings, over form A, which is the lowest with the final ones. These hops can be repeated without end, and each round advances the guest by 3.69 Å along [1 0 0] on average.", "forms": {"A": {"energy, eV": 0.0, "form": "The guest lies off the sites, 2.0 Å from the nearest."}, "B": {"energy, eV": 2.57, "form": "The guest is on a site of Si, 0.43 Å from its centre. An atom of Si (2.3 Å from the guest) lies off the sites, 2.28 Å from an atom of Si."}}, "hops": [{"from": "A", "to": "B", "in which": "an atom of Si moves 2.09 Å and the guest moves 1.88 Å", "top, eV": 3.19}, {"from": "B", "to": "A", "in which": "an atom of Si moves 2.09 Å and the guest moves 1.88 Å", "top, eV": 3.19}]}, "run_times": ["r²SCAN relaxation of the perfect supercell, in our DFT code (120 atoms): 83 s on 16 vCPUs (AMD EPYC).", "r²SCAN single points at the full cutoff, on the fine mesh with a search for lower electronic states, and on the coarse mesh, in our DFT code, 7 runs (120 to 121 atoms): 34 to 41 s each on one H100.", "single points in PBEsol, RPBE, optB86b-vdW, in our DFT code, 2 runs (120 to 121 atoms): 11 to 37 s each on one H100.", "relaxations of a reference crystal or molecule in each functional, in our DFT code, 8 runs (1 to 8 atoms): 5 to 79 s each on 8 vCPUs (AMD EPYC).", "a search for forms and paths with the learned potential PET-MAD-S 1.6, which only proposes structures (121 atoms): 1,958 s on 8 vCPUs (AMD EPYC).", "a stretch of the search for the lowest path, which is many r²SCAN relaxations and elastic bands, in our DFT code (121 atoms): 652 s on one H100."]}